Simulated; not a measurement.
{"series": "Core-level shifts of the host's atoms around a guest on a site of Ge next to P on a site of Ge in quartz-type GeO₂", "what_changes": "the guest and the charge, and with them at times the shape or the kind of site", "about": "These values are gathered from the members' own records, and the series may have further members that aren't given here. A pair of members is compared in the methods that have both. The methods disagree on it if two put it in opposite orders, each by more than any stated margin, and it's otherwise too close to tell if one is within that margin. Signs are counted likewise. A percentage is null where the mean size is within the margin. Agreement between methods doesn't show that they're right.", "quantities": [{"quantity": "the O 1s shift of any O that is bonded to H, or else of the defect's own O, or else of the one whose bonds it changes most, or if our count of bonds finds none, of the one within 5.5 Å that has the largest initial-state shift, against its own site in the perfect crystal (or, if it's on none, the mean of the sites), in eV", "methods_and_checks": ["Each is a ΔSCF shift in VASP, with a whole core hole, on r²SCAN's structure in a cell of 126 sites, and is positive for a higher binding energy. A small v is a vacancy. This method missed its lab check: r²SCAN's shifts of hosts' atoms were a mean 56% off those measured for the same bonds at surfaces, at interfaces and in films, mostly too large at charged defects and too small at neutral ones, and its shifts of guests were 89% off. That of Si–H in silicon had the wrong sign, and no metal's line was checked."], "members": [{"member": "Al_Ge–P_Ge(0)", "note": "The O is on or near a site of its own, 1.5 Å from the nearest part of the defect, and has 1 P at 1.50 Å and 1 Al at 1.81 Å.", "r²SCAN": 0.73, "HSE06": 0.69, "PBEsol": 0.68}, {"member": "Hf_Ge–P_Ge(+1)", "note": "The O is on or near a site of its own, 1.5 Å from the nearest part of the defect, and has 1 P at 1.52 Å and 1 Hf at 2.01 Å.", "r²SCAN": 1.53, "HSE06": 1.54, "PBEsol": 1.47}], "agreement": {"margin": 0.1, "all methods": {"on_each_member's_sign": {"agree": 2, "disagree": 0}, "on_each_pair's_order": {"agree": 1, "disagree": 0}}, "HSE06 against r²SCAN": {"on_each_member's_sign": {"agree": 2, "disagree": 0}, "on_each_pair's_order": {"agree": 1, "disagree": 0}, "mean_difference": -0.015, "mean_absolute_difference_as_percent_of_the_mean_size": 2.2, "mean_absolute_difference_in_changes_between_members_as_percent_of_their_mean_size": 6.3}, "PBEsol against r²SCAN": {"on_each_member's_sign": {"agree": 2, "disagree": 0}, "on_each_pair's_order": {"agree": 1, "disagree": 0}, "mean_difference": -0.055, "mean_absolute_difference_as_percent_of_the_mean_size": 4.9, "mean_absolute_difference_in_changes_between_members_as_percent_of_their_mean_size": 1.3}}}]}